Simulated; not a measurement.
{"material": "I4/mcm CoSn₂(100) on P-4m2 Ga₂AsP(100) [zincblende (110)]", "family": "metals on semiconductors and insulators", "design": {"substrate": "Ga2AsP", "film": "CoSn2", "fit": 1}, "method": "One abrupt interface between two stoichiometric slabs in vacuum, at 0 K, with the film strained to the substrate. Indices are on the axes of each space group's standard setting. Each crystal was relaxed beforehand in r²SCAN+rVV10 in VASP. The learned potential PET-MAD ranked its faces and endings, and with D3 chose the arrangement, and but for magnetic metals and some other magnets set the film's thinning and inner displacements and each slab's far face, which DFT holds as they are. r²SCAN+rVV10 in our DFT code (PAW, 480 eV, dipole correction) relaxed up to 6 Å on each side of the interface, and the same atoms of each slab alone, for up to three pairs of endings. The values are those of the pair with the highest work of separation less the cost of its two cuts, which is the potential's less what the bare slabs gain in DFT. Band edges are those of the unstrained bulk crystals in HSE06, plus any spin–orbit shift from r²SCAN in VASP, lined up by the atoms' potentials in each slab's middle, and followed to the interface along any field there.", "check_against_measurements": {"summary": "The barriers were compared with published measurements on 249 pairs, whatever face was measured and with a pair's two barriers related by its measured gap, and were 0.45 eV off for electrons and 0.53 for holes (root mean square), with the largest misses on wide gaps. Their differences between two substrates under one metal beat predicting none, though for electrons only narrowly without the gaps of over 5 eV, but those between two metals on one substrate didn't: they were 0.44 eV off against 0.38, though 70% of those measured at 0.2 eV or more had the right sign. The works were compared with those of 62 pairs, mostly from liquid drops on ceramics or glass and then raised by 28% (the median by which the solid metals' calculated surface energies exceed their liquids' measured surface tensions), and were 0.76 J/m² too high on average, most of all on nitrides, SiC and diamond, and their differences were worse than predicting none (1.04 against 0.54 J/m²). The dipole is unchecked. Where two metals' barriers were calculated to differ by 0.65 eV or more, the measured difference was typically a third of that, so a ranking of metals is the calculation's, and may not hold in real contacts. The 25 electron barriers that were calculated at 0.6 eV or less, with 1.5 eV or more for holes, were 0.5 eV too low on average. About a fifth of the library was added after this comparison: most of its magnets, ordered alloys and semimetals, every crystal of over 24 atoms, and those with Pr, Nd or a noble gas. Eleven electron barriers with those metals, seven of them Cr's, were then 0.77 eV off, or 0.43 without Cr on BN, which was 2.2 eV too low. Three more were stopped unfinished.", "properties": {"electron barrier": {"bar": "missed, with an error in a change of substrate of 0.63 eV, against a bar of 0.40 and 1.31 for predicting no change", "least_change_taken_as_resolved": "0.65 eV"}, "hole barrier": {"bar": "missed, with an error in a change of substrate of 0.80 eV, against a bar of 0.40 and 1.71 for predicting no change", "least_change_taken_as_resolved": "0.8 eV"}}, "failed": {"a barrier's change between two metals on one substrate": "an error of 0.44 eV, against a bar of 0.40 and 0.38 for predicting no change", "work of separation": "an error in a change of 1.04 J/m², against a bar of 0.45 and 0.54 for predicting no change"}}, "known_limit": "Against measurements of liquid metals on crystals with a gap, this method's works of separation did worse than predicting no change. They are those of ideal, clean faces, and can be many times the measured ones, above all on diamond, SiC and nitrides.", "warnings": ["Under this face, Ga₂AsP's ordered cell has planes with unlike shares of As and P, where a random alloy's are alike. So its bare levels and the values belong to this ordering and ending, and needn't be the alloy's.", "Ga₂AsP is a small ordered cell, which stands for a crystal whose mixed atoms are usually disordered. Its gap and band edges may differ from a random one's by a few tenths of an eV.", "Nothing tests how far the two crystals would react in time, or whether this interface could be grown. Other faces, endings or oxygen contents can give very different values."], "caution": "Some of these results are doubtful; see the notes after them.", "substrate": {"formula": "Ga2AsP", "space_group": "P-4m2", "lattice_lengths_A": [3.912, 3.912, 5.561], "face": "(100)", "cells_in_the_ending": 1, "outer_planes_before_relaxing": "GaP, GaAs at 2.0 Å", "on_the_relaxed_bare_face": "each element's outermost atom lies at a depth of 0.0 Å for P, 0.5 Å for Ga and 2.1 Å for As", "hse06_gap_eV": 1.76, "r2scan_rvv10_gap_without_spin_orbit_coupling_eV": 1.45, "spin_orbit_coupling_included": true, "bare_ionisation_energy_eV": 5.4, "bare_electron_affinity_eV": 3.64}, "film": {"formula": "CoSn2", "space_group": "I4/mcm", "lattice_lengths_A": [6.29, 6.29, 5.416], "face": "(100)", "cells_in_the_ending": 1, "outer_planes_before_relaxing": "Sn₂, Co₂ at 1.0 Å, Sn₂ at 2.1 Å", "on_the_relaxed_bare_face": "each element's outermost atom lies at a depth of 0.0 Å for Sn and 1.3 Å for Co", "note": "The lattice lengths are the unstrained crystal's, and the bare levels the strained film's.", "bare_work_function_eV": 4.38}, "fit": "3 cells of CoSn₂(100) on 5 of Ga₂AsP(100), with [001] along [001], in 108.8 Å² and 192 atoms; the film is strained by +3.7% and +2.7% in the plane and −1.5% along its normal", "values": {"electron_barrier_eV": 1.11, "hole_barrier_eV": 0.65, "work_of_separation_J_per_m2": 0.81, "shortest_distance_across_A": 2.54, "interface_dipole_eV": -0.36}, "standard_errors": {}, "definitions": {"electron_barrier_eV": "The substrate's conduction edge less the Fermi level.", "hole_barrier_eV": "The Fermi level less the substrate's valence edge.", "work_of_separation_J_per_m2": "The energy to part the interface into two relaxed slabs, with the film still strained.", "shortest_distance_across_A": "The shortest distance between an atom of the substrate and one of the film.", "interface_dipole_eV": "How far joining raises the film's levels against the substrate's, from where a common vacuum level puts them."}, "search": ["the learned potential PET-MAD, with D3's dispersion, relaxed 32 placings of 2 pairs of endings, and has a work of separation of 0.77 J/m² for this one", "Ga₂AsP ends, before relaxing and in one cell of its face, in GaP, GaAs at 2.0 Å", "CoSn₂ ends, before relaxing and in one cell of its face, in Sn₂, Co₂ at 1.0 Å, Sn₂ at 2.1 Å", "Ga₂AsP's indices are on its ordered cell's axes, and its (100) is the (110) face of its parent zincblende"], "other_endings": ["in the same DFT with Ga₂AsP ending in GaAs, GaP at 2.0 Å, which ranks 0.11 J/m² behind: electron barrier 1.13 eV, hole barrier 0.63 eV, dipole −0.37 eV and work of separation 0.70 J/m², with a bare ionisation energy of 5.38 eV for Ga₂AsP and Sn–As nearest across (its joined cell's furthest atom, of Sn, moved 0.56 Å)"], "bonding": "shortest distance across 2.54 Å (Sn–P, the film's atom first); contacts within 1.17 times their covalent radii and 0.7 Å of both atoms' shortest: Sn–P 3.7 per nm² at 2.54–2.81 Å, Sn–Ga 3.7 per nm² at 2.63–2.88 Å", "structure": {"cell_A": [[0.0, 5.561, 0.0], [-19.561, 0.0, 0.0], [0.0, 0.0, 50.4]], "symbols": "Ga As Ga P Ga As Ga P Ga As Ga P Ga As Ga P Ga As Ga P Ga As Ga P Ga As Ga P Ga As Ga P Ga As Ga P Ga As Ga P Ga As Ga P Ga As Ga P Ga As Ga P Ga As Ga P Ga As Ga P Ga As Ga P Ga As Ga P Ga As Ga P Ga As Ga P Ga As Ga P Ga As Ga P Ga As Ga P Ga As Ga P Ga As Ga P Ga As Ga P Ga As Ga P Ga As Ga P Ga As Ga P Ga As Ga P Ga As Ga P Sn Sn Co Co Sn Sn Sn Sn Co Co Sn Sn Sn Sn Co Co Sn Sn Sn Sn Co Co Sn Sn Sn Sn Co Co Sn Sn Sn Sn Co Co Sn Sn Sn Sn Co Co Sn Sn Sn Sn Co Co Sn Sn Sn Sn Co Co Sn Sn Sn Sn Co Co Sn Sn Sn Sn Co Co Sn Sn Sn Sn Co Co Sn Sn", "substrate_atoms": 120, "positions_from_the_learned_potential_A": [[-13.69, 4.55, 8.26], [-15.65, 0.17, 7.52], [-15.64, 1.43, 9.65], [-13.69, 2.78, 9.79], [-13.69, 4.15, 11.74], [-15.65, 0.04, 11.68], [-15.65, 1.44, 13.67], [-13.69, 2.78, 13.67], [-13.69, 4.12, 15.63], [-15.65, 0.0, 15.63], [-15.65, 1.44, 17.58], [-13.69, 2.78, 17.58], [-13.69, 4.12, 19.54], [-15.65, 0.0, 19.54], [-15.65, 1.44, 21.49], [-13.69, 2.78, 21.49], [-13.69, 4.12, 23.45], [-15.65, 0.0, 23.45], [-15.67, 1.45, 25.41], [-13.69, 2.76, 25.38], [-13.68, 4.12, 27.29], [-15.61, 5.56, 27.36], [-15.4, 1.4, 29.35], [-13.73, 3.1, 29.38], [-9.78, 4.55, 8.26], [-11.74, 0.17, 7.52], [-11.73, 1.43, 9.65], [-9.78, 2.78, 9.79], [-9.78, 4.15, 11.74], [-11.73, 0.04, 11.68], [-11.74, 1.44, 13.67], [-9.78, 2.78, 13.67], [-9.78, 4.12, 15.63], [-11.74, 0.0, 15.63], [-11.74, 1.44, 17.58], [-9.78, 2.78, 17.58], [-9.78, 4.12, 19.54], [-11.74, 0.0, 19.54], [-11.74, 1.44, 21.49], [-9.78, 2.78, 21.49], [-9.78, 4.12, 23.45], [-11.74, 0.0, 23.45], [-11.75, 1.41, 25.45], [-9.82, 2.8, 25.42], [-9.87, 4.17, 27.36], [-11.8, 0.07, 27.5], [-11.92, 1.58, 29.56], [-9.81, 2.72, 29.24], [-5.87, 4.55, 8.26], [-7.82, 0.17, 7.52], [-7.82, 1.43, 9.65], [-5.86, 2.78, 9.79], [-5.86, 4.15, 11.74], [-7.82, 0.04, 11.68], [-7.82, 1.44, 13.67], [-5.87, 2.78, 13.67], [-5.87, 4.12, 15.63], [-7.82, 0.0, 15.63], [-7.82, 1.44, 17.58], [-5.87, 2.78, 17.58], [-5.87, 4.12, 19.54], [-7.82, 0.0, 19.54], [-7.82, 1.44, 21.49], [-5.87, 2.78, 21.49], [-5.87, 4.12, 23.45], [-7.82, 0.0, 23.45], [-7.87, 1.46, 25.39], [-5.88, 2.75, 25.35], [-5.92, 4.17, 27.22], [-7.88, 5.55, 27.33], [-7.85, 1.39, 29.29], [-5.88, 2.74, 29.06], [-1.96, 4.55, 8.26], [-3.91, 0.17, 7.52], [-3.91, 1.43, 9.65], [-1.95, 2.78, 9.79], [-1.95, 4.15, 11.74], [-3.91, 0.04, 11.68], [-3.91, 1.44, 13.67], [-1.96, 2.78, 13.67], [-1.96, 4.12, 15.63], [-3.91, 0.0, 15.63], [-3.91, 1.44, 17.58], [-1.96, 2.78, 17.58], [-1.96, 4.12, 19.54], [-3.91, 0.0, 19.54], [-3.91, 1.44, 21.49], [-1.96, 2.78, 21.49], [-1.96, 4.12, 23.45], [-3.91, 0.0, 23.45], [-3.9, 1.46, 25.36], [-1.92, 2.75, 25.4], [-1.9, 4.06, 27.36], [-3.88, 5.46, 27.24], [-3.83, 1.67, 28.76], [-2.07, 2.96, 29.46], [-17.61, 4.55, 8.26], [-19.56, 0.17, 7.52], [-19.55, 1.43, 9.65], [-17.6, 2.78, 9.79], [-17.6, 4.15, 11.74], [-19.56, 0.04, 11.68], [0.0, 1.44, 13.67], [-17.61, 2.78, 13.67], [-17.61, 4.12, 15.63], [0.0, 0.0, 15.63], [0.0, 1.44, 17.58], [-17.61, 2.78, 17.58], [-17.61, 4.12, 19.54], [0.0, 0.0, 19.54], [0.0, 1.44, 21.49], [-17.61, 2.78, 21.49], [-17.61, 4.12, 23.45], [0.0, 0.0, 23.45], [-19.53, 1.39, 25.45], [-17.62, 2.8, 25.44], [-17.56, 4.1, 27.44], [-19.55, 5.54, 27.47], [-0.14, 1.5, 29.4], [-17.54, 2.58, 29.31], [-7.25, 3.16, 42.88], [-10.6, 0.38, 42.87], [-8.93, 1.77, 41.56], [-8.93, 4.55, 41.56], [-11.12, 3.16, 41.08], [-6.74, 0.38, 41.08], [-10.11, 0.38, 39.73], [-7.74, 3.16, 39.74], [-12.19, 4.55, 38.79], [-12.19, 1.77, 38.79], [-7.84, 0.38, 37.76], [-10.02, 3.16, 37.76], [-6.75, 3.16, 36.74], [-11.1, 0.38, 36.74], [-8.97, 1.78, 35.67], [-8.95, 4.53, 35.63], [-11.1, 3.09, 34.74], [-6.89, 0.42, 34.84], [-9.97, 0.37, 33.39], [-7.87, 3.18, 33.44], [-12.19, 4.5, 32.87], [-12.12, 1.65, 32.67], [-7.36, 0.42, 31.67], [-10.35, 3.26, 31.68], [-0.73, 3.16, 42.88], [-4.08, 0.38, 42.87], [-2.41, 1.77, 41.56], [-2.41, 4.55, 41.56], [-4.6, 3.16, 41.08], [-0.22, 0.38, 41.08], [-3.59, 0.38, 39.73], [-1.22, 3.16, 39.74], [-5.67, 4.55, 38.79], [-5.67, 1.77, 38.79], [-1.32, 0.38, 37.76], [-3.5, 3.16, 37.76], [-0.23, 3.16, 36.74], [-4.58, 0.38, 36.74], [-2.4, 1.78, 35.67], [-2.39, 4.56, 35.65], [-4.42, 3.22, 34.73], [-0.32, 0.39, 34.82], [-3.43, 0.44, 33.37], [-1.25, 3.13, 33.56], [-5.7, 4.67, 33.04], [-5.68, 1.8, 33.05], [-0.83, 0.24, 31.67], [-4.76, 3.31, 31.28], [-13.77, 3.16, 42.88], [-17.12, 0.38, 42.87], [-15.45, 1.77, 41.56], [-15.45, 4.55, 41.56], [-17.64, 3.16, 41.08], [-13.26, 0.38, 41.08], [-16.63, 0.38, 39.73], [-14.26, 3.16, 39.74], [-18.71, 4.55, 38.79], [-18.71, 1.77, 38.79], [-14.36, 0.38, 37.76], [-16.54, 3.16, 37.76], [-13.27, 3.16, 36.74], [-17.62, 0.38, 36.74], [-15.42, 1.76, 35.62], [-15.42, 4.55, 35.6], [-17.52, 3.15, 34.84], [-13.34, 0.37, 34.64], [-16.57, 0.4, 33.53], [-14.33, 3.08, 33.33], [-18.71, 4.55, 33.06], [-18.69, 1.77, 33.0], [-13.72, 5.45, 31.11], [-17.01, 3.3, 31.71]], "relaxed_positions_A": [[-13.69, 4.55, 8.26], [-15.65, 0.17, 7.52], [-15.64, 1.43, 9.65], [-13.69, 2.78, 9.79], [-13.69, 4.15, 11.74], [-15.65, 0.04, 11.68], [-15.65, 1.44, 13.67], [-13.69, 2.78, 13.67], [-13.69, 4.12, 15.63], [-15.65, 0.0, 15.63], [-15.65, 1.44, 17.58], [-13.69, 2.78, 17.58], [-13.69, 4.12, 19.54], [-15.65, 0.0, 19.54], [-15.65, 1.44, 21.49], [-13.69, 2.78, 21.49], [-13.69, 4.12, 23.45], [-15.65, 0.0, 23.45], [-15.67, 1.45, 25.42], [-13.69, 2.76, 25.37], [-13.68, 4.14, 27.27], [-15.61, 5.58, 27.37], [-15.36, 1.38, 29.41], [-13.69, 3.1, 29.34], [-9.78, 4.55, 8.26], [-11.74, 0.17, 7.52], [-11.73, 1.43, 9.65], [-9.78, 2.78, 9.79], [-9.78, 4.15, 11.74], [-11.73, 0.04, 11.68], [-11.74, 1.44, 13.67], [-9.78, 2.78, 13.67], [-9.78, 4.12, 15.63], [-11.74, 0.0, 15.63], [-11.74, 1.44, 17.58], [-9.78, 2.78, 17.58], [-9.78, 4.12, 19.54], [-11.74, 0.0, 19.54], [-11.74, 1.44, 21.49], [-9.78, 2.78, 21.49], [-9.78, 4.12, 23.45], [-11.74, 0.0, 23.45], [-11.74, 1.43, 25.44], [-9.81, 2.81, 25.41], [-9.87, 4.16, 27.38], [-11.78, 0.09, 27.48], [-11.89, 1.57, 29.56], [-9.8, 2.72, 29.27], [-5.87, 4.55, 8.26], [-7.82, 0.17, 7.52], [-7.82, 1.43, 9.65], [-5.86, 2.78, 9.79], [-5.86, 4.15, 11.74], [-7.82, 0.04, 11.68], [-7.82, 1.44, 13.67], [-5.87, 2.78, 13.67], [-5.87, 4.12, 15.63], [-7.82, 0.0, 15.63], [-7.82, 1.44, 17.58], [-5.87, 2.78, 17.58], [-5.87, 4.12, 19.54], [-7.82, 0.0, 19.54], [-7.82, 1.44, 21.49], [-5.87, 2.78, 21.49], [-5.87, 4.12, 23.45], [-7.82, 0.0, 23.45], [-7.87, 1.46, 25.4], [-5.88, 2.76, 25.36], [-5.91, 4.18, 27.22], [-7.88, 5.55, 27.33], [-7.84, 1.37, 29.3], [-5.88, 2.71, 29.03], [-1.96, 4.55, 8.26], [-3.91, 0.17, 7.52], [-3.91, 1.43, 9.65], [-1.95, 2.78, 9.79], [-1.95, 4.15, 11.74], [-3.91, 0.04, 11.68], [-3.91, 1.44, 13.67], [-1.96, 2.78, 13.67], [-1.96, 4.12, 15.63], [-3.91, 0.0, 15.63], [-3.91, 1.44, 17.58], [-1.96, 2.78, 17.58], [-1.96, 4.12, 19.54], [-3.91, 0.0, 19.54], [-3.91, 1.44, 21.49], [-1.96, 2.78, 21.49], [-1.96, 4.12, 23.45], [-3.91, 0.0, 23.45], [-3.89, 1.46, 25.37], [-1.91, 2.76, 25.39], [-1.88, 4.06, 27.36], [-3.86, 5.46, 27.25], [-3.8, 1.68, 28.78], [-2.02, 2.98, 29.45], [-17.61, 4.55, 8.26], [-19.56, 0.17, 7.52], [-19.55, 1.43, 9.65], [-17.6, 2.78, 9.79], [-17.6, 4.15, 11.74], [-19.56, 0.04, 11.68], [0.0, 1.44, 13.67], [-17.61, 2.78, 13.67], [-17.61, 4.12, 15.63], [0.0, 0.0, 15.63], [0.0, 1.44, 17.58], [-17.61, 2.78, 17.58], [-17.61, 4.12, 19.54], [0.0, 0.0, 19.54], [0.0, 1.44, 21.49], [-17.61, 2.78, 21.49], [-17.61, 4.12, 23.45], [0.0, 0.0, 23.45], [-19.52, 1.4, 25.45], [-17.61, 2.8, 25.44], [-17.54, 4.1, 27.46], [-19.53, 5.55, 27.47], [-0.12, 1.5, 29.42], [-17.5, 2.57, 29.33], [-7.26, 3.16, 42.93], [-10.62, 0.37, 42.93], [-8.95, 1.76, 41.61], [-8.95, 4.55, 41.61], [-11.14, 3.16, 41.14], [-6.76, 0.37, 41.13], [-10.13, 0.37, 39.78], [-7.76, 3.15, 39.79], [-12.21, 4.54, 38.84], [-12.21, 1.76, 38.84], [-7.86, 0.37, 37.81], [-10.04, 3.15, 37.81], [-6.77, 3.15, 36.79], [-11.12, 0.38, 36.79], [-9.01, 1.77, 35.72], [-8.97, 4.5, 35.69], [-11.12, 3.06, 34.76], [-6.95, 0.4, 34.87], [-9.98, 0.37, 33.45], [-7.87, 3.18, 33.52], [-12.18, 4.5, 32.92], [-12.11, 1.64, 32.66], [-7.35, 0.41, 31.7], [-10.31, 3.28, 31.73], [-0.74, 3.16, 42.93], [-4.1, 0.37, 42.93], [-2.43, 1.76, 41.61], [-2.42, 4.55, 41.61], [-4.62, 3.16, 41.14], [-0.24, 0.37, 41.13], [-3.61, 0.37, 39.78], [-1.24, 3.15, 39.79], [-5.69, 4.54, 38.84], [-5.69, 1.76, 38.84], [-1.34, 0.37, 37.81], [-3.52, 3.15, 37.81], [-0.25, 3.15, 36.79], [-4.6, 0.38, 36.79], [-2.4, 1.77, 35.71], [-2.39, 4.56, 35.68], [-4.42, 3.21, 34.76], [-0.33, 0.39, 34.85], [-3.44, 0.44, 33.38], [-1.23, 3.13, 33.67], [-5.71, 4.69, 33.08], [-5.7, 1.78, 33.1], [-0.85, 0.26, 31.69], [-4.91, 3.3, 31.3], [-13.79, 3.16, 42.93], [-17.14, 0.37, 42.93], [-15.47, 1.76, 41.61], [-15.47, 4.55, 41.61], [-17.66, 3.16, 41.14], [-13.28, 0.37, 41.13], [-16.65, 0.37, 39.78], [-14.28, 3.15, 39.79], [-18.73, 4.54, 38.84], [-18.73, 1.76, 38.84], [-14.38, 0.37, 37.81], [-16.56, 3.15, 37.81], [-13.29, 3.15, 36.79], [-17.64, 0.38, 36.79], [-15.44, 1.74, 35.66], [-15.45, 4.54, 35.63], [-17.53, 3.14, 34.87], [-13.37, 0.38, 34.64], [-16.65, 0.39, 33.67], [-14.32, 3.09, 33.36], [-18.73, 4.54, 33.06], [-18.7, 1.78, 33.0], [-13.58, 5.36, 31.02], [-17.0, 3.32, 31.72]], "largest_force_eV_per_A": 0.015}, "notes_on_the_results": {"warnings": ["The joined cell has rearranged, moving an atom of Sn in CoSn₂ by 1.4 Å, and another search could end elsewhere."]}, "run_times": ["structure search with the learned potential PET-MAD and D3 (192 atoms): 394 s on 16 vCPUs (AMD EPYC).", "r²SCAN+rVV10 potentials and edges of a bulk crystal in our DFT code (4 atoms): 7 s on 16 vCPUs (Intel Xeon).", "HSE06 band edges of a bulk crystal in our DFT code (4 atoms): 6 s on 16 vCPUs (AMD EPYC).", "r²SCAN+rVV10 relaxation of a slab in our DFT code, 5 runs (72 to 192 atoms): 151 to 2,215 s each on 16 vCPUs (AMD EPYC, Intel Xeon).", "r²SCAN+rVV10 single point of a slab in our DFT code, 2 runs (192 atoms): 312 to 411 s each on 60 vCPUs (AMD EPYC).", "r²SCAN+rVV10 single point of a slab in our DFT code, 3 runs (72 to 120 atoms): 144 to 186 s each on 16 vCPUs (AMD EPYC)."]}